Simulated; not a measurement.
{"property": "nucleation of a metal on a surface: a small cluster, flat against heaped", "metal": "Ru", "atoms": 4, "substrate": "bare RuO₂(110)", "series": ["Ru clusters on bare RuO₂(110), by the number of atoms", "Clusters of 4 atoms on bare RuO₂(110), by the metal", "Clusters of 4 Ru atoms, by the substrate"], "slab": "The slab was cut from the bulk crystal, with 3 trilayers. The lowest is held at the bulk's places. Its cell has 108 atoms. This slab's lowest state is magnetic in r²SCAN+rVV10, and more weakly so in RPBE, which wasn't checked against a measurement.", "method": "Plane-wave PAW DFT, with a dipole correction, a 3×3 k-mesh and 0.15 eV of Gaussian smearing, from which the energies are extrapolated to none. PBEsol (cutoff 510 eV) chose the structures. r²SCAN+rVV10 (570 eV) and RPBE (510 eV) relaxed those again wherever they give a value, with no wider search. All are on r²SCAN+rVV10's lattice. In the DFT code each final energy had a search for lower electronic states with collinear spins, which doesn't try every magnetic order. There is no spin–orbit, zero-point or thermal term, and no vibrations were calculated. The free atom is in each method's lowest state, which needn't be the real atom's.", "search": "The learned potentials PET-MAD-S v1.6.0 and PET-OMat-S v1.0.0 (with D3) and a third one relaxed 450 random, grown and altered starts, and any that split or came within 4.3 Å of its periodic image was dropped. PBEsol at 450 eV on a 2×2 k-mesh shifted off Γ began to relax 22 of their low structures, and went on with 8, of which 3 had the full settings. A potential also chose some of the relaxations' steps, but every structure here ends on DFT's own forces (at most 0.06 eV/Å, or 0.08 in the other relaxed methods).", "definitions": "A cluster is heaped if an atom sits on top of others, or stands over 1.2 Å above one and clearly further from the slab, so an upright one counts. Any other is called flat, and can be tilted, puckered or even three-dimensional. Either may be a saddle. One under which a bond of the slab has parted counts apart, as reacted. Reactions, alloying and defects weren't searched for. But for their difference, the energies are of the lower of flat and heaped, and a positive binding is a gain.", "known_errors": "This method missed our own marks against measurements. In r²SCAN+rVV10, dimers' binding on metals had a median error of 47% (0.09 eV; always guessing the measured median gives 34%), too strong in 6 of 14, with the right sign in 10 of 11 changes over 0.1 eV. Lone atoms' binding, nearly all on metals, had a median error of 26% (0.53 eV; always guessing the measured median gives 15%), too strong in 21 of 26, with the right sign in 48 of 62 changes over 0.1 eV. Whether the flat cluster of six is the lower gave the observed wetting in 50 of 59 pairs, and wrongly said 'wets' in 9 and 'does not wet' in 0, while guessing that metals alone are wetted gets 50. No nitride, silica or passivated face was among these. A search of twice the effort from another seed, on 25 random pairs of this sort, ended over 0.1 eV lower for 8 of 129 structures and as much higher for 1 (by at most 1.2 eV, or 11% of that one's binding against free atoms). It found 6 forms that the first hadn't, and missed 3. With a denser mesh (and a metal one layer thicker) or a wider sheet, the binding per atom of 12 clusters of four against free atoms moved by at most 0.09 eV (2%). Heaped less flat moved by at most 0.11 eV (10% of its mean size), but for one case whose new search missed the lowest heap, by 2.0 eV.", "doubts": ["Some of these results are doubtful; see the notes after them."], "energies_eV": {"heaped less flat, for the whole cluster (positive if flat is lower)": {"PBEsol": 0.62, "r²SCAN+rVV10": 1.24, "RPBE": 0.86}, "binding per atom, against lone adatoms": {"PBEsol": 1.22, "r²SCAN+rVV10": 1.38, "RPBE": 1.29}, "binding of the last atom, against a lone adatom": {"PBEsol": 1.88, "r²SCAN+rVV10": 2.31, "RPBE": 2.18}, "energy per atom over the bulk metal": {"PBEsol": 1.85, "r²SCAN+rVV10": 1.71, "RPBE": 1.67}, "binding per atom, against free atoms": {"PBEsol": 5.91, "r²SCAN+rVV10": 4.97, "RPBE": 4.31}, "binding against two clusters, of 2 and 2 atoms": {"PBEsol": 2.02, "r²SCAN+rVV10": 2.47, "RPBE": 2.55}}, "agreement_on_the_sign": {"heaped less flat, for the whole cluster (positive if flat is lower)": "all 3 methods agree", "binding per atom, against lone adatoms": "all 3 methods agree"}, "structures_in_PBEsol": {"surface_cell_ang": [[11.25, 0.0], [-4.16, 10.45]], "flat": {"shape": "planar", "raised_atoms": 0, "distances_between_neighbours_ang": [2.22, 2.22, 2.4, 2.4, 3.19], "each_atom's_nearest_in_the_slab_ang": ["O 1.95", "O 2.01", "O 1.95", "O 2.01"], "heights_over_the_clean_slab's_highest_atom_but_H_ang": [1.02, 1.03, 1.03, 1.02], "largest_move_of_a_slab_atom_but_H_ang": 0.39, "bader_charge_e": 1.63, "atoms'_Hirshfeld_moments_muB": [0.4, 0.4, 0.5, 0.4], "moment_of_the_cell_muB": 4.4, "work_function_eV": 4.71, "binding_within_the_cluster_lifted_off_and_frozen_eV": 14.02, "binding_of_that_frozen_cluster_to_the_slab_eV": 9.63, "distance_to_its_periodic_image_ang": 7.9, "atoms_from_its_middle_ang": ["Ru -0.07 1.59 0.00", "Ru -1.66 -0.21 0.00", "Ru 0.07 -1.59 0.00", "Ru 1.66 0.21 0.00"], "nearest_slab_atoms_ang": ["O 0.33 3.28 -0.89", "O -0.33 -3.27 -0.90", "O -2.89 -1.51 -0.91", "O 2.90 1.51 -0.90", "Ru 1.24 -0.85 -2.20", "Ru -1.24 0.85 -2.20", "O 0.71 1.04 -2.56", "O -0.71 -1.03 -2.56", "O 3.26 -0.78 -2.16", "O -3.25 0.78 -2.16", "Ru 1.79 2.61 -2.19", "Ru -1.78 -2.60 -2.19", "O -1.92 2.73 -2.16", "O 1.92 -2.73 -2.16"]}, "heaped": {"shape": "three-dimensional", "raised_atoms": 1, "distances_between_neighbours_ang": [2.25, 2.31, 2.41, 2.55, 2.83, 3.24], "each_atom's_nearest_in_the_slab_ang": ["O 1.96, O 1.97", "O 1.98, O 2.02", "O 1.90, O 2.11", "Ru 3.53"], "heights_over_the_clean_slab's_highest_atom_but_H_ang": [0.59, 0.67, 0.64, 2.21], "largest_move_of_a_slab_atom_but_H_ang": 0.32, "bader_charge_e": 1.77, "atoms'_Hirshfeld_moments_muB": [0.0, 0.0, 0.0, 0.0], "moment_of_the_cell_muB": 3.2, "work_function_eV": 4.48, "binding_within_the_cluster_lifted_off_and_frozen_eV": 12.52, "binding_of_that_frozen_cluster_to_the_slab_eV": 10.52, "distance_to_its_periodic_image_ang": 8.5, "atoms_from_its_middle_ang": ["Ru -0.53 1.43 -0.44", "Ru -1.20 -1.32 -0.36", "Ru 1.68 0.15 -0.39", "Ru 0.05 -0.26 1.18"], "nearest_slab_atoms_ang": ["O 2.29 1.89 -0.85", "O -0.24 1.00 -2.33", "O -0.57 3.36 -0.84", "O -1.28 -3.23 -0.85", "O -1.61 -1.00 -2.31", "O 2.42 -0.80 -2.12", "Ru 0.41 -0.91 -2.27", "Ru 0.90 2.67 -2.16", "Ru -2.25 0.88 -2.29", "Ru 3.50 0.89 -2.14", "Ru -2.72 -2.66 -2.18", "O -3.93 -1.69 -1.01", "O 4.76 -0.01 -0.99", "O -2.85 2.76 -2.18", "O 1.05 -2.76 -2.17"]}}, "lone_adatom": {"binding_against_the_free_atom_eV": {"PBEsol": 4.7, "r²SCAN+rVV10": 3.59, "RPBE": 3.02}, "in_PBEsol": {"each_atom's_nearest_in_the_slab_ang": ["O 1.91, O 1.92"], "heights_over_the_clean_slab's_highest_atom_but_H_ang": [0.4], "largest_move_of_a_slab_atom_but_H_ang": 0.27, "bader_charge_e": 0.73, "atoms'_Hirshfeld_moments_muB": [0.0], "moment_of_the_cell_muB": 5.1, "work_function_eV": 4.97}}, "free_atom's_unpaired_electrons": {"PBEsol": 4.0, "r²SCAN+rVV10": 4.0, "RPBE": 4.0}, "bulk_metal_cohesive_energy_eV": {"PBEsol": 7.77, "r²SCAN+rVV10": 6.67, "RPBE": 5.98}, "clean_slab_in_PBEsol": {"work_function_eV": 5.39}, "other_runs": "Those of the lone adatom, the clean slab and the other references are in this pair's record of two atoms, and each smaller cluster's in its own.", "notes_on_the_results": {"doubts": ["The lone adatom is only metastable. A separate search found one that stretches or opens a bond of the surface, and is more strongly bound by 0.75 eV in r²SCAN+rVV10 (17% of its binding) and 1.26 eV in RPBE (29% of its binding).", "With 2 and 3 Ru a reacted structure lies lower in PBEsol, so the intact ones that the energies use are only metastable.", "The clean slab is magnetic in PBEsol, r²SCAN+rVV10 and RPBE, which may be an artefact, and the energies there include whatever of that magnetism the metal quenches."]}, "run_times": ["relaxations with a learned potential, and not DFT, 5 runs (112 atoms): 2 to 26 s each on one shared H100.", "search for a cluster's structures on the learned potential PET-MAD-S v1.6.0 (112 atoms): 1,573 s on 8 vCPUs (AMD EPYC).", "search for a cluster's structures on the learned potential PET-OMat-S v1.0.0 (112 atoms): 778 s on 8 vCPUs (AMD EPYC).", "PBEsol points of a first look at a cluster, in the DFT code, 9 runs (112 atoms): 148 to 990 s each on 16 vCPUs (AMD EPYC, Intel Xeon).", "PBEsol points of a first look at a cluster (first steps chosen on PET-MAD-S v1.6.0, corrected to them), in the DFT code, 6 runs (112 atoms): 192 to 586 s each on 16 vCPUs (AMD EPYC, Intel Xeon).", "PBEsol points of a first look at a cluster (first steps chosen on PET-OMat-S v1.0.0, corrected to them), in the DFT code, 7 runs (112 atoms): 153 to 427 s each on 16 vCPUs (AMD EPYC, Intel Xeon).", "PBEsol points that relax a cluster (first steps chosen on PET-OMat-S v1.0.0, corrected to them), in the DFT code, 2 runs (112 atoms): 83 to 341 s each on 16 vCPUs (AMD EPYC, Intel Xeon).", "PBEsol points that relax a cluster (first steps chosen on PET-MAD-S v1.6.0, corrected to them), in the DFT code, 4 runs (112 atoms): 166 to 565 s each on 16 vCPUs (AMD EPYC, Intel Xeon).", "PBEsol points that relax a cluster, in the DFT code, 2 runs (112 atoms): 310 to 444 s each on 16 vCPUs (AMD EPYC).", "PBEsol points that relax a cluster, with the search for lower states (first steps chosen on PET-OMat-S v1.0.0, corrected to them), in the DFT code, 2 runs (112 atoms): 822 to 897 s each on 32 vCPUs (AMD EPYC).", "PBEsol points that relax a cluster, with the search for lower states, in the DFT code (112 atoms): 661 s on 32 vCPUs (AMD EPYC).", "r²SCAN+rVV10 points that relax a cluster, with the search for lower states (first steps chosen on PET-OMat-S v1.0.0, corrected to them), in the DFT code (112 atoms): 658 s on 32 vCPUs (AMD EPYC).", "RPBE points that relax a cluster, with the search for lower states (first steps chosen on PET-OMat-S v1.0.0, corrected to them), in the DFT code (112 atoms): 780 s on 32 vCPUs (AMD EPYC).", "PBEsol single points of a cluster lifted off its slab, with the search for lower states, in the DFT code, 2 runs (4 atoms): 69 to 126 s each on 8 vCPUs (Intel Xeon).", "r²SCAN+rVV10 points that relax a cluster, with the search for lower states, in the DFT code (112 atoms): 1,117 s on 32 vCPUs (AMD EPYC).", "RPBE points that relax a cluster, with the search for lower states, in the DFT code (112 atoms): 1,271 s on 32 vCPUs (AMD EPYC)."]}